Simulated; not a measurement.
{"subject": "Segregation of B to the Σ5 (001) twist boundary of Ir (fcc)", "series": ["Guests at the Σ5 (001) twist boundary of Ir (fcc), in which the guest changes", "B at the grain boundaries of Ir (fcc), in which the boundary changes", "B at the Σ5 (001) twist boundary of fcc metals, in which the host changes"], "method": "Plane-wave PAW r²SCAN, at a cutoff of 570 eV, with no spin–orbit coupling, zero-point energy or entropy. The periodic cell has 140 sites and one guest for every 0.74 nm² of the boundary, 8.6 Å from its images. Its size is fixed, and its second boundary, whose atoms are held, is 13.7 Å away. The learned potential PET-MAD proposed forms at the boundary from 88 starts. r²SCAN relaxed 9 of those forms, mostly the likeliest to be lowest. The perfect crystal, in a cell of 108 sites, was searched likewise. The starts had the guest both on sites and in holes, and an atom that it replaces goes to the perfect crystal. The boundary has more symmetry than the whole cell, so some of the forms that were relaxed may be near copies. Only the lowest of any that match is listed. A guest beside a vacancy wasn't tried, and a large one may lie lower there. Relaxations ran to 0.015 eV/Å, looser than the program's default, on 5 k-points with a Gaussian smearing of 0.25 eV. Each energy is a single point on 28 k-points, at a smearing of 0.15 eV, with a search for lower electronic states, extrapolated to no smearing. In those the program solves a few k-points and interpolates to the rest, which isn't its default, and the search's trials take a coarser mesh. The other cells' meshes are about as dense. The other methods are such single points on r²SCAN's lowest structures, scaled to their own volume of Ir: PBEsol (330 eV, lengths × 0.9959) and RPBE (330 eV, lengths × 1.011). Neighbours are an element's atoms up to 1.25 times as far as its nearest. A segregation energy is a form's energy less that of the guest's lowest form in the perfect crystal, so a negative one means that the boundary binds it. Whether the guest would dissolve or precipitate isn't tested.", "known_errors": "In our tests on 14 cases in metals, twice the area moved the lowest segregation energy by 0.04 eV on average (6% of the mean size, and at most 0.20 eV), and the change in the work of separation by 0.05 eV on average (5% of the mean size, and at most 0.39 eV). Harder searches on other potentials found a form over 0.05 eV lower, in the bulk or at the boundary, in none of 40 random cases, and on the faces in 1 of 40.", "lab_check": "This sort missed its lab check, of segregation energies in metals. Differences between guests' enthalpies in one metal were off by 0.43 eV, or 139% of their measured size. The median of three of our higher-energy boundaries stood for a polycrystal. Ours is the lowest site's energy at 0 K, while a measurement is made hot, and averages over many sites.", "clean_boundary": {"method": "r²SCAN", "crystal": "fcc", "sigma": 5, "disorientation_deg": 36.87, "energy_J_m2": 1.34, "excess_volume_A": 0.26, "work_of_separation_J_m2": 4.97, "roomiest_hole_radius_A": 2.02, "roomiest_hole_radius_in_the_bulk_A": 1.92, "repeat_in_coincidence_cells": 1, "found_by": "A search of 1,067 trials on interatomic potentials, ranked by the learned PET-MAD, varied the grains' slide, the boundary's number of atoms and its repeat, at the crystal's composition. r²SCAN relaxed the lowest candidates, and this is the lowest of those that ended soundly, or the simplest that ties with it."}, "in_the_perfect_crystal": [{"form": "interstitial", "r²SCAN": {"nearest_site_of_the_clean_cell_A": 1.92, "guest_to_neighbours_A": {"Ir": [2.05, 2.05, 2.05, 2.05, 2.05, 2.05]}, "guest_Voronoi_volume_A3": 8.6, "largest_move_of_the_host_A": 0.13, "guest_Bader_charge_e": 0.39}}, {"form": "in place of Ir", "r²SCAN": {"site_without_the_guest": {"neighbours": "12 Ir at a mean 2.72 Å", "Voronoi_volume_A3": 14.2}, "guest_off_that_site_A": 1.4, "guest_to_neighbours_A": {"Ir": [2.04, 2.04, 2.04, 2.04, 2.45]}, "guest_Voronoi_volume_A3": 12.5, "largest_move_of_the_host_A": 0.07, "guest_Bader_charge_e": 0.48, "above_the_lowest_eV": 0.61}}], "at_the_boundary": [{"form": "interstitial, 0.4 Å from the plane", "r²SCAN": {"nearest_site_of_the_clean_cell_A": 1.99, "guest_to_neighbours_A": {"Ir": [2.1, 2.1, 2.1, 2.11, 2.17, 2.32]}, "guest_Voronoi_volume_A3": 9.7, "largest_move_of_the_host_A": 0.12, "guest_Bader_charge_e": 0.35, "segregation_energy_eV": -1.37}}], "lowest_form": {"segregation_energy_eV": {"r²SCAN": -1.37, "PBEsol": -1.49, "RPBE": -1.25}, "agreement": "The methods agree on the sign. In r²SCAN, PBEsol and RPBE the boundary binds the guest. They span 0.24 eV, or 16% of the largest."}, "cohesion": {"method": "The cell is parted at the weakest cut that was found for the clean boundary (others may be as weak) by 13 Å of vacuum, with a dipole correction, and relaxed. The change in the work of separation is the guest's energy on the faces less that in its lowest form at the boundary (Rice and Wang's measure), so a positive one strengthens it and a negative one embrittles it. This is ideal brittle parting, with no plasticity, and it matters only as far as the guest gathers there. r²SCAN relaxed 1 of the potential's forms on the faces.", "lab_check": "This sort passed its lab check, of the sign of a guest's effect on cohesion in metals. Most of those measurements are loose, and the size of the change is unchecked.", "with_the_guest_in_its_lowest_form_on_or_just_under_either_face": {"form": "added, 0.7 Å beyond the outermost plane of a face", "r²SCAN": {"guest_to_neighbours_A": {"Ir": [2.08, 2.08, 2.08, 2.08, 2.55]}, "largest_move_of_the_host_A": 0.1, "guest_Bader_charge_e": 0.23, "change_in_work_function_eV": 0.07, "segregation_energy_eV": -2.52}, "change_in_work_of_separation_eV_per_guest": {"r²SCAN": -1.15, "PBEsol": -0.99, "RPBE": -0.93}, "at_this_coverage": {"r²SCAN": {"J_m2": -0.25, "percent_of_the_clean_work": -5.0}}, "agreement": "The methods agree on the sign. In r²SCAN, PBEsol and RPBE it lowers the work of separation of the boundary. They span 0.22 eV, or 19% of the largest."}, "with_the_guest_left_where_that_cut_finds_it": "the same form"}, "structure": {"about": "The lowest form at the boundary, relaxed in r²SCAN, in Å, from the guest outwards. The boundary is normal to z.", "cell": [[6.079, 6.079, 0.0], [-6.079, 6.079, 0.0], [-1.223, -2.433, 27.438]], "atoms": "B 0.00 0.00 0.00; Ir 0.59 1.87 -0.76; Ir -1.31 -0.01 1.64; Ir -0.69 -1.94 -0.44; Ir 1.87 -0.61 -0.76; Ir -1.93 0.64 -0.76; Ir 1.13 -1.24 1.60; Ir -0.04 0.00 -2.65; Ir -0.10 2.45 1.61; Ir 2.39 1.23 1.29; Ir 0.54 0.61 3.45; Ir 1.17 -2.43 -2.62; Ir 2.40 1.23 -2.65; Ir -2.48 -1.21 -2.62; Ir -1.25 2.47 -2.62; Ir -2.51 -2.43 1.60; Ir -0.09 -3.65 1.59; Ir -0.70 -1.83 3.47; Ir -3.72 1.21 1.27; Ir 2.97 3.03 -0.78; Ir -0.65 4.25 -0.44; Ir 4.21 0.63 -0.77; Ir -1.93 1.82 3.43; Ir 2.99 -3.04 -0.78; Ir 0.59 -4.27 -0.77; Ir -4.29 -0.59 -0.77; Ir 2.96 -0.60 3.42; Ir 3.57 -2.42 1.58; Ir -1.25 -3.62 -2.60; Ir 3.63 -1.21 -2.63; Ir 1.17 3.68 -2.64; Ir -3.69 1.22 -2.65; Ir -3.16 -0.62 3.46; Ir 1.74 3.03 3.43; Ir 1.74 -3.06 3.43; Ir 1.78 -0.61 -4.54; Ir 0.56 1.83 -4.54; Ir -0.65 -1.81 -4.54; Ir -1.85 0.62 -4.54; Ir 4.80 -0.02 1.59; Ir -4.96 -1.23 1.58; Ir -1.30 0.00 5.36; Ir -0.69 4.26 3.46; Ir 1.15 -1.22 5.36; Ir -1.92 -4.26 3.42; Ir -0.09 2.42 5.36; Ir 2.35 1.21 5.36; Ir 4.22 0.62 -4.54; Ir 3.00 3.06 -4.54; Ir 0.54 -4.25 -4.54; Ir -0.64 4.26 -4.55; Ir -3.08 3.06 -4.54; Ir -4.30 -0.60 -4.56; Ir -2.53 -2.43 5.36; Ir -0.03 0.00 -6.47; Ir 0.54 -5.48 3.42; Ir -0.08 -3.66 5.36; Ir -0.05 6.08 -2.61; Ir -3.74 1.21 5.36; Ir 3.55 -2.43 5.36; Ir 2.39 1.22 -6.46; Ir 1.16 -2.44 -6.46; Ir -2.48 -1.19 -6.47; Ir -1.28 2.44 -6.47; Ir 4.78 0.01 5.36; Ir 0.52 0.59 7.28; Ir -4.95 -1.23 5.38; Ir 3.60 -1.19 -6.47; Ir 1.16 3.64 -6.46; Ir -1.28 -3.64 -6.46; Ir -3.69 1.22 -6.46; Ir -0.68 -1.83 7.29; Ir -1.91 1.83 7.27; Ir 2.97 -0.60 7.28; Ir -3.11 -0.60 7.28; Ir 1.74 3.03 7.28; Ir 1.75 -3.04 7.28; Ir -0.69 4.25 7.29; Ir 1.77 -0.61 -8.38; Ir 0.54 1.83 -8.38; Ir -0.66 -1.82 -8.38; Ir -1.86 0.62 -8.38; Ir -1.90 -4.25 7.27; Ir -0.03 6.09 -6.47; Ir 0.52 -5.48 7.28; Ir -1.29 -0.01 9.20; Ir 1.14 -1.22 9.20; Ir 4.21 0.62 -8.38; Ir 2.98 3.06 -8.38; Ir 0.54 -4.25 -8.38; Ir -0.66 4.26 -8.38; Ir -3.09 3.06 -8.38; Ir -4.30 -0.61 -8.38; Ir -0.07 2.43 9.20; Ir 2.35 1.22 9.19; Ir -2.50 -2.42 9.20; Ir -0.06 -3.65 9.20; Ir -3.73 1.22 9.19; Ir 3.57 -2.42 9.20; Ir -0.06 -0.01 -10.32; Ir 4.79 -0.01 9.20; Ir -4.94 -1.22 9.21; Ir 2.37 1.22 -10.28; Ir 1.15 -2.43 -10.32; Ir -2.48 -1.21 -10.32; Ir -1.27 2.45 -10.32; Ir -3.70 1.22 -10.28; Ir 3.61 -1.21 -10.32; Ir 1.15 3.65 -10.32; Ir 0.54 0.60 11.13; Ir -0.67 -1.82 11.14; Ir -1.90 1.82 11.09; Ir 2.96 -0.61 11.14; Ir -3.12 -0.61 11.13; Ir 4.81 2.45 -10.32; Ir 1.75 -3.03 11.13; Ir -0.67 4.26 11.14; Ir -0.06 6.07 -10.32; Ir -1.89 -4.26 11.09; Ir 1.78 -0.59 -12.14; Ir 0.56 1.81 -12.14; Ir -1.90 0.62 -12.14; Ir -4.32 -3.03 11.13; Ir 0.54 -5.48 11.13; Ir -0.67 -1.82 -12.45; Ir 4.18 0.62 -12.14; Ir 2.97 3.03 -12.14; Ir 0.56 -4.27 -12.14; Ir -3.11 3.03 -12.14; Ir -1.29 0.02 12.96; Ir -0.67 4.26 -12.45; Ir -0.08 2.42 12.96; Ir 2.38 1.23 12.96; Ir 1.15 -1.21 13.26; Ir -2.49 -2.45 12.96; Ir 1.78 5.49 -12.14; Ir -0.08 -3.66 12.96; Ir -3.70 1.23 12.96; Ir 3.59 -2.45 12.96; Ir -4.93 -1.22 13.26; Ir -1.29 -6.06 12.96"}, "run_times": ["relaxations with the learned potential PET-MAD, which propose the guest's sites, 3 runs (108 to 140 atoms): 94 to 417 s each on 16 vCPUs (AMD EPYC).", "r²SCAN relaxation, 3 runs (108 to 109 atoms): 135 to 345 s each on 8 vCPUs (AMD EPYC).", "r²SCAN single point, with a search for lower electronic states, in the DFT code, 9 runs (108 to 141 atoms): 302 to 1,379 s each on 16 vCPUs (AMD EPYC, Intel Xeon).", "PBEsol stresses of the perfect crystal, for its lattice, in the DFT code (1 atoms): 5 s on 16 vCPUs (AMD EPYC).", "PBEsol single point, with a search for lower electronic states, in the DFT code, 2 runs (108 to 109 atoms): 139 to 196 s each on 8 vCPUs (AMD EPYC).", "RPBE stresses of the perfect crystal, for its lattice, in the DFT code (1 atoms): 5 s on 16 vCPUs (AMD EPYC).", "RPBE single point, with a search for lower electronic states, in the DFT code, 2 runs (108 to 109 atoms): 145 to 190 s each on 8 vCPUs (AMD EPYC).", "r²SCAN relaxation, 4 runs (140 to 141 atoms): 12 to 17 s each on one H200.", "r²SCAN relaxation, 10 runs (140 to 141 atoms): 209 to 533 s each on 16 vCPUs (AMD EPYC, Intel Xeon).", "r²SCAN single point, with a search for lower electronic states, in the DFT code, 3 runs (140 to 141 atoms): 56 to 82 s each on one H200.", "PBEsol single point, with a search for lower electronic states, in the DFT code, 4 runs (140 to 141 atoms): 21 to 30 s each on one H200.", "RPBE single point, with a search for lower electronic states, in the DFT code, 4 runs (140 to 141 atoms): 21 to 33 s each on one H200."]}